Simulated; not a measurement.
{"series": "Adsorption of O on hydroxylated HfO₂, beyond DFT", "what_changes": "its form and face", "about": "These values are gathered from the members' own records, and the series may have further members that aren't given here. A pair of members is compared in the methods that have both. The methods disagree on it if two put it in opposite orders, each by more than any stated margin, and it's otherwise too close to tell if one is within that margin. Signs are counted likewise. A percentage is null where the mean size is within the margin. Agreement between methods doesn't show that they're right.", "quantities": [{"quantity": "adsorption energy, in eV", "methods_and_checks": ["Plane-wave PAW DFT, with one adsorbate in a periodic slab's cell. A learned potential proposed the poses, r²SCAN+rVV10 relaxed the best, and the other functionals took its lowest structure, which they relaxed again on metals and left as it was elsewhere, so another form may be lower in them. Each value is for the lowest structure found in which the adsorbate stays whole, counted from the clean slab and the free adsorbate, and is negative for binding. A member that reacted in every start, or in effect in its lowest structure, is missing. Reactions weren't searched for and no barrier was calculated, so a member with no remark on a lower product may be only metastable too. Members can also differ in their cell, as each one's coverage shows, and unlike surfaces in their slab's thickness and in how fully they're ended. The methods beyond DFT are single points on r²SCAN+rVV10's structures. The RPA takes the whole slab and PBEsol's orbitals, and rSE adds renormalised single excitations. A CCSD(T)-corrected value is RPA+rSE's on the slab, or failing that r²SCAN+rVV10's, plus CCSD(T)'s difference from it on a capped cluster."], "members": [{"member": "hydroxylated monoclinic HfO₂(-111), with 2.3 terminal OH and 2.3 bridging OH per nm²", "note": "0.8 per nm²; O bonded to the surface's Hf at 2.12 Å; in r²SCAN+rVV10 its class is unchecked against measurements; in RPA+rSE its class is unchecked against measurements", "RPA+rSE": -2.46, "RPA": -2.17, "r²SCAN+rVV10": -2.61, "rev-vdW-DF2": -2.84, "RPBE-D3": -2.34, "HSE06-D3": -2.37, "ωB97M-V": -2.41}, {"member": "amorphous HfO₂ with 6.7 OH per nm²", "note": "0.8 per nm²; O bonded to the surface's Hf at 2.15 Å, with 1 Hf–O bond of the slab opened, reaching below the outermost atoms; in r²SCAN+rVV10 its class is unchecked against measurements; in RPA+rSE its class is unchecked against measurements", "RPA+rSE": -2.49, "RPA": -2.2, "r²SCAN+rVV10": -2.64, "rev-vdW-DF2": -2.89, "RPBE-D3": -2.43, "HSE06-D3": -2.41, "ωB97M-V": -2.43}], "agreement": {"margin": 0.05, "all methods": {"on_each_member's_sign": {"agree": 2, "disagree": 0}, "on_each_pair's_order": {"agree": 0, "disagree": 0, "too_close_to_tell": 1}}, "RPA against RPA+rSE": {"on_each_member's_sign": {"agree": 2, "disagree": 0}, "on_each_pair's_order": {"agree": 0, "disagree": 0, "too_close_to_tell": 1}, "mean_difference": 0.29, "mean_absolute_difference_as_percent_of_the_mean_size": 11.7, "mean_absolute_difference_in_changes_between_members_as_percent_of_their_mean_size": null}, "r²SCAN+rVV10 against RPA+rSE": {"on_each_member's_sign": {"agree": 2, "disagree": 0}, "on_each_pair's_order": {"agree": 0, "disagree": 0, "too_close_to_tell": 1}, "mean_difference": -0.15, "mean_absolute_difference_as_percent_of_the_mean_size": 6.1, "mean_absolute_difference_in_changes_between_members_as_percent_of_their_mean_size": null}, "rev-vdW-DF2 against RPA+rSE": {"on_each_member's_sign": {"agree": 2, "disagree": 0}, "on_each_pair's_order": {"agree": 0, "disagree": 0, "too_close_to_tell": 1}, "mean_difference": -0.39, "mean_absolute_difference_as_percent_of_the_mean_size": 15.8, "mean_absolute_difference_in_changes_between_members_as_percent_of_their_mean_size": null}, "RPBE-D3 against RPA+rSE": {"on_each_member's_sign": {"agree": 2, "disagree": 0}, "on_each_pair's_order": {"agree": 0, "disagree": 0, "too_close_to_tell": 1}, "mean_difference": 0.09, "mean_absolute_difference_as_percent_of_the_mean_size": 3.6, "mean_absolute_difference_in_changes_between_members_as_percent_of_their_mean_size": null}, "HSE06-D3 against RPA+rSE": {"on_each_member's_sign": {"agree": 2, "disagree": 0}, "on_each_pair's_order": {"agree": 0, "disagree": 0, "too_close_to_tell": 1}, "mean_difference": 0.085, "mean_absolute_difference_as_percent_of_the_mean_size": 3.4, "mean_absolute_difference_in_changes_between_members_as_percent_of_their_mean_size": null}, "ωB97M-V against RPA+rSE": {"on_each_member's_sign": {"agree": 2, "disagree": 0}, "on_each_pair's_order": {"agree": 0, "disagree": 0, "too_close_to_tell": 1}, "mean_difference": 0.055, "mean_absolute_difference_as_percent_of_the_mean_size": 2.2, "mean_absolute_difference_in_changes_between_members_as_percent_of_their_mean_size": null}}}]}